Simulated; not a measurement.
{"film": "amorphous In–Ga–Zn oxide (In:Ga:Zn = 2:1:1)", "defect": "one added F", "series": "Added F atoms in amorphous In–Ga–Zn oxide (In:Ga:Zn = 2:1:1), from site to site", "method": "Plane-wave PAW DFT in our DFT code, at the one k-point (¼, ¼, ¼) and at the film's own fixed lattice. r²SCAN found the structures, with the middle of a smooth cutoff at 330 eV in the searches and then at 540 eV. HSE06, DD-PBE0 and HISS are single points at those structures, at 510 eV. DD-PBE0 has 1/ε∞ = 0.267 of exact exchange, by the film's calculated ε∞, and HISS is a double range-separated hybrid. An even number of electrons was relaxed without spin, and then tested for a lower magnetic state in r²SCAN, but not in the hybrids. \"HSE06, relaxed\" is no single point, but has each structure converged again in HSE06. At each charge DFT relaxed starting structures about the site. Where a first round of those gave a form of the wanted sort, with an even number of electrons, a learned potential proposed more. The lowest form of that sort was taken, which needn't be the lowest in the cell. Where hops were searched, it then settled, step by step, into any lower minimum that it reaches with its charge kept, either over less than 0.2 eV or, if that minimum is no hop away, by a way no higher than its lowest hop. The film wasn't annealed about it. Only the ion F⁻ was searched, between the film's atoms or in the place of an O that it pushes out. The first starts lay within about 3.5 Å of the chosen O, and were followed wherever they relaxed to. A hop moves the defect by over 1.5 Å, or changes which anions are bonded to each other. It keeps its charge all the way, and in r²SCAN has a barrier back of at least 0.15 eV. Ways on which the charge leaves for a band weren't aimed at, and don't count. A move of under 2.5 Å counts only if the ion both loses a metal and gains one. Changing places with an O was hardly searched. A hop may only cross the void that it's in, and leaving that can take several times as much, so the lowest doesn't show how mobile it is. A hop's barrier is r²SCAN's highest saddle over the start, with no zero-point energy or correction for images. Where it has several, those within 0.1 eV of that one were tested too, and some lower ones, as where its prefactor is large. Its rate adds the waiting time over any of them that lengthens the wait by a quarter or more in some method. An untested one may still be the slowest. A rate is along that one way, and counts no time in any minimum but the start. A hop's end may fall further. A single hop may be undone, so these aren't the activation energies of diffusion. Climbing-image nudged elastic bands (NEBs) ran towards the likeliest neighbouring minima. A saddle was sought at each hump, and any that converged was relaxed down both sides, until saddles, or NEBs with no hump, joined the two ends, or a few rounds had run. The lowest hops found are given, with each sort of end in turn. Rates are from harmonic transition-state theory with quantum modes and no thermal expansion, times Skodje and Truhlar's tunnelling factor for a parabolic barrier. A prefactor is one saddle's rate divided by exp(−barrier/kT), so it includes the zero-point energy, which the barrier leaves out. Every method's rate has r²SCAN's prefactor, in which any other mode within 15 cm⁻¹ of zero counts as 15. The modes are the whole cell's, at the lower cutoff. Structures and charges are r²SCAN's. A way that was still unjoined after a few rounds of NEBs was dropped, unless those put it under every joined hop, in which case more were run. In, Ga and Zn count as bonded to O, F or N within 2.65, 2.35 and 2.5 Å, and to Cl within 0.35 more. Two anions are bonded within 2.1 Å, or 2.3 with Cl. A metal's count of O leaves out an added O₂. Its bond to O is broken or made if it passes that length by 0.15 Å on both sides.", "film's_making": "The film is modelled by 8 cubic, periodic and stoichiometric cells of 171 atoms, with no surface and no hydrogen of their own. A learned potential cooled each from a melt, at 10 K/ps from 1,900 to 700 K, at no pressure. r²SCAN relaxed the cells to zero pressure, though a cube keeps a shear stress of about 1 GPa, and aged them: it put a vacancy (neutral, and +2) or a proton at each O, or a hydride beside each metal atom, relaxed, undid that and relaxed again, and kept any form that was over 0.04 eV lower with no O–O or metal–metal bond. A wider search can still find lower ones. A sputtered or ALD film isn't made so, and its structure may differ.", "known_errors": "At 14 sites of seven such defects in two compositions, r²SCAN's search was repeated with about twice the starts and paths. Two, of F and Cl in an O's place, found lower starts and hadn't ended. Of the others' 14 lowest barriers, eight stayed within 0.05 eV, and six fell, by 3 to 23%, so a lower hop is often missed. Converged again in cells four times as large, in r²SCAN at the lower cutoff, 13 barriers moved by 0.06 eV (root mean square; 4% of their mean), and one of them by about 20%. Another, which moves 26 atoms, didn't converge there. At the same structures, 94 r²SCAN barriers, none of them O₂'s, differed in VASP by 0.05 eV (root mean square; 4% of their mean), and the oxide ion's by 9%. Against the RPA at the same structures, 131 barriers of F, Cl, N₂ and the oxide ion differed by 8% in r²SCAN, 4% in HSE06, 5% in DD-PBE0 and 14% in HISS (root mean squares, over their mean of 1.3 eV). These defects' prefactors weren't tested, and nor was the harmonic approximation.", "lab_check": "We know of no measured barrier or rate that is surely this defect's, so these values are unchecked.", "cell": {"atoms": "In36 Ga18 Zn18 O99", "side_Å": 12.94, "film's_density_g/cm³": 6.1}, "site": "cell 8, site 152, an O that was chosen at random, apart from its cell's others", "charges": [{"charge": "−1", "start": {"it_is": "a fluoride ion", "its_anions": [{"atom": "F", "its_metals_(and_how_many_O_each_has)": "Ga at 2.05 Å (5 O), In at 2.41 Å (5 O)", "Bader_charge_e": -0.82}]}, "search": "21 relaxations at neighbouring places, 34 NEBs and 16 saddles, some of which may be the same", "hops": [{"hop": "F moves to another place", "its_move_Å": 1.71, "its_metals": {"kept": "none", "lost": "InGa", "gained": "InGa"}, "saddles_on_the_way": 1, "film's_change": {"furthest_move": "F by 1.71 Å", "move_over_0.5_Å": "1 F, 5 O, 4 Zn and 1 Ga", "bonds_broken": "3 In–O, 1 Ga–O and 2 Zn–O", "bonds_made": "3 In–O and 3 Zn–O"}, "saddle": {"its_unstable_mode_moves_most": "O", "its_anions": [{"atom": "F", "its_metals_(and_how_many_O_each_has)": "Ga at 1.98 Å (4 O), In at 2.46 Å (6 O)", "Bader_charge_e": -0.82}], "moving_O's_metals": "Ga at 1.88 Å (4 O), Zn at 2.11 Å (6 O), In at 2.53 Å (7 O), In at 2.58 Å (6 O)", "atoms_within_3.5_Å_of_the_moving_O_xyz": "O 0.00 0.00 0.00; Ga 1.64 0.75 0.54; Zn -1.50 1.47 -0.21; In 1.34 -1.50 -1.53; In -1.33 -0.65 2.11; O 1.72 -0.53 1.99; F 1.50 2.05 -0.96; O -2.71 -0.23 0.60; O -1.00 -2.15 -1.48; O -0.36 2.50 1.29; Zn -2.47 -0.89 -1.26; O 2.89 -0.53 -0.29; O -2.10 0.77 -2.20; In -0.08 1.56 -2.78; O 1.69 0.11 -2.87; O 1.48 -3.11 -0.15", "imaginary_wavenumber_cm⁻¹": 118}, "end": {"it_is": "a fluoride ion", "its_anions": [{"atom": "F", "its_metals_(and_how_many_O_each_has)": "Ga at 1.96 Å (4 O), In at 2.19 Å (6 O)", "Bader_charge_e": -0.8}]}, "end_over_the_start_eV": {"r²SCAN": 0.77, "HSE06": 0.68, "DD-PBE0": 0.66, "HISS": 0.45, "HSE06, relaxed": 0.69}, "barrier_eV": {"r²SCAN": 1.18, "HSE06": 1.26, "DD-PBE0": 1.27, "HISS": 1.34, "HSE06, relaxed": 1.27}, "barrier's_range_across_methods": {"eV": 0.16, "percent_of_their_mean": 13}, "zero-point_change_eV": 0.01, "rates": {"100 °C": {"prefactor_THz": 0.18, "log10_of_the_rate_per_second": {"r²SCAN": -4.7, "HSE06": -5.7, "DD-PBE0": -5.9, "HISS": -6.9, "HSE06, relaxed": -5.9}, "range_in_decades": 2.2}, "250 °C": {"prefactor_THz": 0.19, "log10_of_the_rate_per_second": {"r²SCAN": -0.1, "HSE06": -0.8, "DD-PBE0": -0.9, "HISS": -1.6, "HSE06, relaxed": -1.0}, "range_in_decades": 1.5}, "400 °C": {"prefactor_THz": 0.2, "log10_of_the_rate_per_second": {"r²SCAN": 2.4, "HSE06": 1.9, "DD-PBE0": 1.8, "HISS": 1.2, "HSE06, relaxed": 1.8}, "range_in_decades": 1.2}}}, {"hop": "F moves to another place", "its_move_Å": 5.93, "its_metals": {"kept": "none", "lost": "InGa", "gained": "InGaZn"}, "saddles_on_the_way": 2, "film's_change": {"furthest_move": "F by 5.93 Å", "move_over_0.5_Å": "1 F and 4 O", "bonds_broken": "1 In–O and 2 Zn–O", "bonds_made": "1 In–O and 1 Zn–O"}, "saddle": {"its_unstable_mode_moves_most": "F", "its_anions": [{"atom": "F", "its_metals_(and_how_many_O_each_has)": "In at 2.16 Å (6 O), In at 2.19 Å (5 O)", "Bader_charge_e": -0.81}], "atoms_within_3.5_Å_of_the_moving_F_xyz": "F 0.00 0.00 0.00; In 0.14 2.15 -0.15; In 0.96 -0.53 1.90; O -0.63 -1.83 -1.45; O -1.21 1.69 1.36; O -1.33 1.40 -1.63; O 1.82 1.35 1.16; O 2.24 -1.26 0.26; Ga -1.07 -0.34 -2.35; O -0.30 -2.26 1.46; In -2.66 0.68 0.20; Ga -1.50 -2.65 0.03; In 1.30 -2.71 -0.89; In 3.09 0.67 -0.41; O -2.96 -1.36 -0.06; O 1.94 2.41 -1.35", "imaginary_wavenumber_cm⁻¹": 98}, "end": {"it_is": "a fluoride ion", "its_anions": [{"atom": "F", "its_metals_(and_how_many_O_each_has)": "Ga at 1.94 Å (4 O), Zn at 2.29 Å (3 O), In at 2.36 Å (5 O)", "Bader_charge_e": -0.8}]}, "end_over_the_start_eV": {"r²SCAN": 0.26, "HSE06": 0.14, "DD-PBE0": 0.1, "HISS": -0.17, "HSE06, relaxed": 0.15}, "barrier_eV": {"r²SCAN": 1.61, "HSE06": 1.43, "DD-PBE0": 1.39, "HISS": 1.08, "HSE06, relaxed": 1.44}, "barrier's_range_across_methods": {"eV": 0.53, "percent_of_their_mean": 38}, "zero-point_change_eV": 0.15, "rates": {"100 °C": {"prefactor_THz": 0.0014, "log10_of_the_rate_per_second": {"r²SCAN": -12.6, "HSE06": -10.2, "DD-PBE0": -9.6, "HISS": -5.5, "HSE06, relaxed": -10.3}, "range_in_decades": 7.2}, "250 °C": {"prefactor_THz": 0.0027, "log10_of_the_rate_per_second": {"r²SCAN": -6.1, "HSE06": -4.3, "DD-PBE0": -4.0, "HISS": -1.0, "HSE06, relaxed": -4.4}, "range_in_decades": 5.1}, "400 °C": {"prefactor_THz": 0.0037, "log10_of_the_rate_per_second": {"r²SCAN": -2.5, "HSE06": -1.1, "DD-PBE0": -0.8, "HISS": 1.5, "HSE06, relaxed": -1.2}, "range_in_decades": 4.0}}}], "barriers_of_the_other_hops_that_were_found,_in_r²SCAN_at_the_lower_cutoff_eV": [1.89, 2.25, 2.57], "notes": ["r²SCAN's search also met a minimum 0.31 eV under the start, with the defect 6.0 Å away and 3 of the atoms moved by over 0.5 Å."]}], "note_on_the_runs": "A run of rough relaxations has up to four, with the time of all and the steps of the longest.", "run_times": ["rough r²SCAN relaxations of a search, in our DFT code, 6 runs (172 atoms): 127 to 1,855 s each on 4 vCPUs (AMD EPYC, Intel Xeon).", "rough r²SCAN bands, with their saddles and descents, in our DFT code, 34 runs (172 atoms): 202 to 7,905 s each on 4 vCPUs (AMD EPYC, Intel Xeon).", "r²SCAN saddle search and single point, in our DFT code, 2 runs (172 atoms): 335 to 470 s each on 8 vCPUs (AMD EPYC, Intel Xeon).", "single points in HSE06, DD-PBE0, HISS, with the search for lower states, in our DFT code, 4 runs (172 atoms): 42 to 56 s each on one H100.", "HSE06 saddle search and single point, in our DFT code, 2 runs (172 atoms): 28 to 35 s each on one H100.", "r²SCAN relaxation and single point, in our DFT code, 2 runs (172 atoms): 384 to 403 s each on 8 vCPUs (Intel Xeon).", "HSE06 relaxation and single point, in our DFT code, 2 runs (172 atoms): 23 to 41 s each on one H100.", "the whole cell's rough r²SCAN force constants, by finite differences, in our DFT code, 3 runs (172 atoms): 230 to 248 s each on one H100."]}